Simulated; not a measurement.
{"formula": "Ba3LaInO6", "space_group": "R-3c", "property": "surface energy and band edges", "of": {"face": "(0 2 -2 1)", "terminations": ["Ba, with O at 0.24 Å, O at 0.56 Å, BaLaO (out of BaLaO2) at 0.99 Å and O at 1.39 Å beneath it as cut", "O (out of BaLaO2), with In at 1.03 Å beneath it as cut"]}, "method": {"name": "r²SCAN on a slab", "program": "dft"}, "notes": ["The cut isn't flat, but goes round some atoms.", "The cut breaks 24.0 Ba–O (2.69 to 2.97 Å), 2.2 In–O (2.22 Å) and 1.1 La–O (2.44 Å) bonds per nm², for the two new faces together.", "The slab's two sides differ, so its energy and stress are their means, and any pair of numbers is in the order of the terminations.", "The slab is bare and stoichiometric. A learned potential (PET-OMat) chose its cut.", "The remaining notes are on the crystal's structure and ground state.", "The gap in r²SCAN is typically 20 to 30% too narrow, by our tests."], "caution": "Some of these results are doubtful; see the notes after them.", "structure": {"cell": {"a": 10.523, "c": 12.231}, "sites": [["Ba", "18e", 0.3638, 0, 0.25], ["La", "6a", 0, 0, 0.25], ["In", "6b", 0, 0, 0], ["O", "36f", 0.0207, 0.1761, 0.3883]], "relaxed_in": "r²SCAN", "starting_structure": "a guess, made by putting other elements into another crystal's structure, and relaxing or resizing it with learned potentials", "slab": {"atoms": 110, "thickness_A": 21.3, "surface_cell": {"a": 10.17, "b": 10.17, "gamma": 117.7}}}, "values": {"mean_surface_energy_J_per_m2": null, "ionisation_energy_eV": null, "electron_affinity_eV": null}, "ground_state": {"method": "r²SCAN", "program": "dft", "energy_above_hull_meV_per_atom": 0, "magnetic_order": "none"}, "notes_on_the_results": {"notes": ["As cut, the slab has an electric field inside, from a polar cut or from charge that passes between its sides, and it wasn't relaxed. Another termination of this face needn't have one. Such a field tilts a slab's levels, and makes its energy depend on its thickness. So its figures are unreliable, and none is given as a value."], "on_the_method": {"known_error": "None applies, since it gives no value."}}, "run_times": {"this_property": ["The learned potential PET-OMat, first guess at the structure, which DFT may not use (22 atoms): 9 s on 4 vCPUs (AMD EPYC).", "The learned potential PET-OMat, screening and relaxations of candidate slabs, 4 runs (at most 128 atoms): from 51 s (1 face) to 4.9 min (12 faces) on 16 vCPUs, summing to 8.8 min.", "r²SCAN relaxation in a fixed cell, 6 runs (cell with vacuum): from 20 s (44 atoms, 6 k-points, 4 steps) to 2.8 min (132 atoms, 4 k-points, 7 steps) on 16 vCPUs, summing to 8.9 min.", "r²SCAN single point, 19 runs: from 18 s (44 atoms, 16 k-points) to 14 min (110 atoms, 36 k-points, cell with vacuum) on 16 vCPUs, summing to 57 min.", "r²SCAN single point, 5 runs: from 15 s (22 atoms, 24 k-points) to 40 s (44 atoms, 4 k-points, cell with vacuum) on 4 vCPUs (Intel Xeon), summing to 2.0 min.", "r²SCAN single point with band energies, 3 runs (cell with vacuum): from 56 s (66 atoms, 6 k-points, bands at 17 k-points) to 5.3 min (132 atoms, 4 k-points, bands at 12 k-points) on 16 vCPUs (Intel Xeon), summing to 10 min.", "r²SCAN single point with band energies (22 atoms, 3×3×3 k-mesh, bands at 1 k-point): 15 s on 4 vCPUs (Intel Xeon).", "HSE06 single point with band energies (22 atoms, 3×3×3 k-mesh, bands at 1 k-point): 40 s on 16 vCPUs (Intel Xeon).", "HSE06 single point, 3 runs (cell with vacuum): from 72 s (44 atoms, 4 k-points) to 5.3 min (88 atoms, 4 k-points) on 16 vCPUs (Intel Xeon), summing to 9.8 min.", "Together these used 26 vCPU-hours.", "These runs were for 7 cuts of its faces together."]}}